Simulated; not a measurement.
{"capacitor": "A film of wurtzite GaN (0001), 8 cation planes thick, at the polar bulk's lattice, between Al(111) electrodes", "model": "It's a periodic stack at 0 K, which starts as one domain with abrupt, coherent interfaces, though the search may move their outermost anions. One slab of the electrode joins the film's top to the next image's bottom, which shorts the capacitor. The cell's area is 26.3 Å², each plane has 3 of the film's cations, and the electrodes are strained onto it. Unless a change is named, the film starts stoichiometric, in whole bilayers. Polarisation is counted from the flat, layered form's, so it points to the metal-polar face.", "method": "Plane-wave PAW DFT in VASP 6.6.1 at 520 eV, with 6 irreducible k-points, Gaussian smearing of 0.15 eV and no spin. For each face the learned potential PET-MAD proposed structures, from a basin-hopping search of the registry and the outermost atoms' places, at one orientation of the electrode. Where it found several low ones, they were ranked by three DFT steps each, in a film of 6 cation planes whose middle was held as in the bulk. The whole stack's atoms and its third cell vector were then relaxed in r²SCAN+rVV10, with PET-MAD proposing the steps. Every other method is a single point on that structure. A barrier is the distance from the Fermi level to the film's band edge, extrapolated to its outermost cations along the straight line of the electrostatic potential at its middle's atoms, whose slope is the field. In a polar (001) fluorite that line is fitted with a tail from each face, which falls to 31% a plane, so its field is the one that the middle would have without the faces' distortions. r²SCAN+rVV10's edges are those of a crystal that repeats the film's middle, on a Γ-centred mesh and without spin–orbit coupling. Each other method's edges are those, moved by its difference from r²SCAN+rVV10 in the bulk. r²SCAN+rVV10, PBEsol, LDA and RPBE, whose gaps are too small, are each self-consistent in the whole stack. The values with HSE06's edges keep r²SCAN+rVV10's potential and Fermi level in the stack. Here HSE06 is also self-consistent in the whole stack, electrode included, on a coarser mesh of 2 irreducible k-points. Its difference from r²SCAN+rVV10 on that mesh is added to r²SCAN+rVV10's values on the usual one. A hybrid isn't reliable in metals, so neither HSE06 value is a reference for the other. As a second code, Quantum ESPRESSO 7.5 repeats PBEsol on the same structure and k-points, with PseudoDojo's norm-conserving pseudopotentials at 84 Ry.", "known_errors": "These ideal interfaces miss our marks against measured ones, which are rough, oxidised and full of defects. Our 52 barriers with HSE06's edges are a mean of 0.6 eV (28%) off, counting three that we couldn't calculate as wholly wrong, and their changes between electrodes 0.47 eV (94%), with 71% of signs right. In GaN the Fermi level always came out too near the valence band, by up to 1.2 eV. In our own tests, HSE06 in the whole stack differed from its edges alone by a mean of 0.15 eV, and by up to 0.7 (25%). An electrode twice as thick moved two stacks' barriers by up to 0.07 eV (3%), and Quantum ESPRESSO matched VASP's PBEsol barriers to a mean of 0.01 eV (under 1%). Faces of nearly the same energy can have very different barriers, and the search can miss a lower one. Between HfO₂, Hf₀.₅Zr₀.₅O₂ and ZrO₂ on one electrode, beyond the usual shift between those films, 30% of the barriers differed by over 0.25 eV (14% of their mean), and the worst by 2.5 eV, which can reverse the change on switching. So such a difference may come from the face that was found, and not from the film or electrode.", "numerical_checks": "The relaxation took 14 DFT points, and left a largest force of 0.016 eV/Å. A single point with spin ended with no moment over 0.05 µB. A finer k-mesh moves PBEsol's barriers by up to 0.153 eV (8.0% of its gap), and the voltage across the film from 0.145 to 0.015 V (by 90%).", "doubts": ["Some of these results are doubtful; see the notes after them."], "the_film's_bulk": {"lattice": "stress-free", "atoms_in_its_cell": 4, "that_cell's_r²SCAN+rVV10_edges_A": [3.181, 3.181, 5.181], "angles_deg": [90.0, 90.0, 120.0], "gaps_eV": {"r²SCAN+rVV10": 2.32, "PBEsol": 1.91, "LDA": 1.96, "RPBE": 2.01, "TASK": 3.0, "HSE06": 3.25}, "the_polar_phase's_r²SCAN+rVV10_polarisation_across_the_film_uC_per_cm2": 133.9, "its_PBEsol_optical_permittivity": 5.9}, "the_electrodes": {"crystal": "fcc Al", "face": "Al(111)", "r²SCAN+rVV10_bulk_a_b_c_A": [3.984, 3.984, 3.984], "principal_strains_to_fit_the_film_percent": [-2.2, -2.2], "atomic_planes": 5, "atoms_in_its_first_plane": {"Al": 4}}, "outcome_polarised_upwards": "It stays polar, with 100% of the bulk's polarisation across its middle.", "barriers_at_the_bottom_and_top_eV": {"HSE06's edges on r²SCAN+rVV10's line-up": {"for_electrons": [1.01, 1.19], "for_holes": [2.25, 2.07]}, "r²SCAN+rVV10": {"for_electrons": [0.64, 0.82], "for_holes": [1.69, 1.51]}, "PBEsol": {"for_electrons": [0.4, 0.55], "for_holes": [1.52, 1.37]}, "LDA": {"for_electrons": [0.47, 0.61], "for_holes": [1.5, 1.37]}, "RPBE": {"for_electrons": [0.46, 0.62], "for_holes": [1.56, 1.4]}, "HSE06 in the whole stack": {"for_electrons": [1.05, 1.26], "for_holes": [2.22, 2.01]}, "PBEsol in Quantum ESPRESSO": {"for_electrons": [0.41, 0.54], "for_holes": [1.53, 1.4]}}, "upward_field_in_the_film_MV_per_cm": {"r²SCAN+rVV10": 1.0, "PBEsol": 0.8, "LDA": 0.7, "RPBE": 0.9, "HSE06 in the whole stack": 1.2, "PBEsol in Quantum ESPRESSO": 0.7}, "barriers_on_the_coarser_mesh_eV": {"r²SCAN+rVV10": {"for_electrons": [0.69, 0.77], "for_holes": [1.64, 1.56]}, "HSE06": {"for_electrons": [1.09, 1.21], "for_holes": [2.17, 2.05]}}, "notes_on_the_results": {"doubts": ["In this stack, the bottom electrode's plane 2, counted from the film, slid over the next by 1.6 Å, out of its crystal's stacking.", "In this stack, the bottom electrode's plane 1, counted from the film, rearranged, with atoms 1.3 Å (rms) from its crystal's sites.", "In this stack, the bottom face reacted in the search and isn't abrupt, as the electrode took 3 of the film's N in each cell, against 3 of its cations in a plane.", "In this stack, a finer k-mesh moves PBEsol's barriers by up to 0.153 eV (8.0% of its gap), and the voltage across the film from 0.145 to 0.015 V (by 90%)."]}, "run_times": ["search for an interface's structure with the learned potential PET-MAD, 2 runs (44 atoms): 186 to 235 s each on 32 vCPUs (AMD EPYC).", "first relaxation of a capacitor with the learned potential PET-MAD, 6 runs (56 to 68 atoms): 9 to 21 s each on 8 vCPUs (AMD EPYC).", "PBEsol single points of a capacitor, and of a crystal that repeats its film's middle, in Quantum ESPRESSO (68 atoms): 620 s on 32 vCPUs (AMD EPYC)."]}